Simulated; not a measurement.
{"material": "amorphous La₅₈Si₃₇Ti₅ oxynitride with 17% N", "family": "silicate, aluminate and oxynitride glasses", "design": {"Al": 0, "Mg": 0, "Sr": 0, "La": 58, "Y": 0, "Sc": 0, "Ta": 0, "Ti": 5, "nitrogen": 17}, "nominal_atomic_percent": {"La": 22.52, "Si": 14.36, "Ti": 1.94, "O": 50.78, "N": 10.4}, "method": "One small cell of this glass, which a learned potential quenched from the melt. r²SCAN in the DFT code relaxed the atoms without spin, in a cell whose volume the potential had set, and HSE06 was run on the result. A gap lies between a cell's highest filled and lowest empty levels at Γ, so tail and defect states count. The formation energy is from the elements' crystals and O₂ and N₂ molecules, with no correction. The quench is many orders of magnitude faster than any real melt's, and the glass has no hydrogen or pores, so a deposited film may be denser or lighter. This composition may crystallise, unmix or lose nitrogen when it is really melted.", "check_against_measurements": "None of these values has been checked against measurements.", "atoms_in_the_cell": {"La": 18, "N": 8, "O": 41, "Si": 12, "Ti": 1}, "shows_crystalline_order": false, "formation_energy_ev_per_atom": -3.062, "r2scan_gap_ev": 2.983, "hse06_gap_ev": 4.126, "relaxation": {"converged": true, "steps": 11, "energy_change_ev": -0.166, "largest_force_left_ev_per_angstrom": 0.056}, "structure_from_the_learned_potential": {"cubic_cell_side_angstrom": 10.634, "positions_angstrom": {"La": [[9.559, 10.595, 5.039], [5.171, 7.194, 9.704], [7.285, 5.234, 1.885], [1.308, 3.396, 1.752], [3.103, 9.816, 5.859], [10.409, 7.052, 3.151], [8.177, 8.668, 0.469], [9.561, 1.318, 9.358], [3.88, 10.13, 1.766], [5.68, 0.262, 9.394], [6.513, 7.567, 4.567], [7.371, 1.564, 1.964], [4.385, 3.362, 0.024], [4.646, 3.301, 4.381], [10.281, 5.311, 9.286], [1.698, 2.98, 7.186], [8.012, 3.788, 6.026], [1.05, 8.803, 9.326]], "N": [[7.678, 6.034, 10.221], [0.315, 7.009, 0.657], [1.215, 0.56, 5.595], [3.696, 3.856, 2.285], [7.812, 0.315, 7.254], [2.814, 6.565, 2.243], [5.6, 4.699, 8.709], [1.573, 2.976, 4.261]], "O": [[9.823, 1.919, 1.213], [3.373, 0.924, 3.924], [9.362, 9.396, 8.787], [3.294, 10.198, 9.982], [0.007, 10.19, 0.461], [8.579, 6.169, 5.316], [1.681, 8.69, 3.344], [6.898, 10.192, 4.767], [2.847, 7.468, 10.305], [8.031, 7.362, 2.664], [0.996, 0.792, 2.759], [5.264, 5.87, 3.379], [9.422, 2.333, 4.421], [1.237, 0.572, 8.746], [10.301, 4.622, 3.305], [2.036, 4.965, 0.174], [4.198, 8.442, 3.947], [3.548, 1.928, 8.776], [10.052, 6.881, 7.599], [7.725, 0.37, 10.558], [4.442, 6.655, 7.295], [6.296, 2.028, 5.732], [6.754, 3.389, 3.182], [6.096, 5.105, 5.932], [5.197, 1.222, 0.992], [1.654, 5.39, 7.838], [8.013, 8.267, 6.648], [3.728, 4.3, 6.556], [2.429, 6.673, 4.939], [2.242, 8.211, 7.307], [0.3, 3.139, 9.015], [10.14, 8.253, 5.219], [5.133, 10.506, 6.842], [2.33, 1.742, 0.435], [5.031, 5.648, 0.847], [8.265, 3.939, 8.441], [5.66, 9.001, 0.676], [6.811, 8.862, 8.868], [9.155, 10.382, 2.63], [10.44, 4.016, 6.033], [6.917, 3.447, 0.091]], "Si": [[8.01, 9.371, 7.881], [1.958, 6.534, 0.684], [2.821, 7.586, 3.621], [10.602, 3.5, 4.496], [4.155, 5.47, 2.233], [7.139, 4.576, 9.477], [10.36, 0.454, 1.761], [5.043, 5.089, 7.172], [9.312, 7.281, 6.249], [1.771, 1.294, 4.175], [2.526, 0.98, 9.651], [6.497, 0.446, 6.1]], "Ti": [[2.589, 6.478, 6.816]]}}, "structure_relaxed_by_dft": {"cubic_cell_side_angstrom": 10.634, "positions_angstrom": {"La": [[9.601, 10.619, 5.051], [5.123, 7.182, 9.678], [7.249, 5.249, 1.867], [1.346, 3.426, 1.779], [3.107, 9.799, 5.827], [10.382, 7.046, 3.133], [8.111, 8.645, 0.449], [9.58, 1.318, 9.39], [3.815, 10.159, 1.764], [5.68, 0.253, 9.431], [6.517, 7.607, 4.544], [7.373, 1.571, 1.98], [4.357, 3.397, 10.631], [4.696, 3.295, 4.364], [10.254, 5.325, 9.207], [1.743, 2.987, 7.188], [8.025, 3.782, 5.977], [1.032, 8.792, 9.417]], "N": [[7.67, 6.072, 10.216], [0.284, 6.937, 0.639], [1.261, 0.584, 5.621], [3.73, 3.83, 2.278], [7.838, 0.26, 7.219], [2.742, 6.497, 2.286], [5.571, 4.759, 8.729], [1.613, 3.002, 4.282]], "O": [[9.835, 1.933, 1.208], [3.383, 0.911, 3.913], [9.334, 9.317, 8.822], [3.282, 10.179, 9.981], [0.031, 10.18, 0.52], [8.615, 6.188, 5.227], [1.662, 8.699, 3.294], [6.858, 10.087, 4.768], [2.831, 7.505, 10.388], [7.986, 7.42, 2.629], [0.989, 0.812, 2.797], [5.218, 5.852, 3.413], [9.476, 2.336, 4.446], [1.223, 0.577, 8.765], [10.333, 4.621, 3.31], [2.112, 4.955, 0.145], [4.178, 8.454, 3.889], [3.55, 1.901, 8.789], [10.141, 6.874, 7.494], [7.724, 0.384, 10.556], [4.38, 6.601, 7.236], [6.377, 1.964, 5.654], [6.847, 3.409, 3.221], [6.11, 5.095, 5.957], [5.203, 1.215, 1.025], [1.741, 5.384, 7.859], [8.003, 8.198, 6.673], [3.819, 4.102, 6.563], [2.389, 6.784, 4.984], [2.247, 8.267, 7.423], [0.27, 3.152, 8.981], [10.124, 8.296, 5.193], [5.128, 10.516, 6.828], [2.337, 1.716, 0.443], [4.995, 5.697, 0.87], [8.231, 3.965, 8.423], [5.665, 8.997, 0.655], [6.77, 8.857, 8.841], [9.146, 10.428, 2.649], [10.453, 4.057, 6.046], [6.908, 3.486, 0.086]], "Si": [[8.006, 9.328, 7.881], [1.934, 6.501, 0.688], [2.792, 7.598, 3.607], [0.007, 3.524, 4.519], [4.125, 5.46, 2.251], [7.126, 4.617, 9.465], [10.361, 0.481, 1.791], [5.018, 5.044, 7.161], [9.323, 7.285, 6.196], [1.8, 1.323, 4.202], [2.525, 0.967, 9.651], [6.505, 0.397, 6.082]], "Ti": [[2.523, 6.583, 6.854]]}}, "run_times": ["a learned potential's quench at 7 K/ps in LAMMPS, 4 melts to a run, 4 runs (397 to 402 atoms): 2,369 to 2,447 s each on 4 vCPUs (Intel Xeon).", "a learned potential's quench of 6 small cells in LAMMPS (80 atoms): 295 s on 4 vCPUs (AMD EPYC).", "r²SCAN relaxation, 6 runs (80 to 82 atoms): 41 to 102 s each on 16 vCPUs (AMD EPYC, Intel Xeon).", "r²SCAN single point, 6 runs (80 to 82 atoms): 7 to 17 s each on 16 vCPUs (AMD EPYC, Intel Xeon).", "HSE06 single point, 6 runs (80 to 82 atoms): 15 to 29 s each on 16 vCPUs (AMD EPYC, Intel Xeon)."]}